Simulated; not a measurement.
{"property": "how strain changes a point defect's energies", "host": "silicon", "formula": "Si", "defect": "Bi on a site of Si paired with an interstitial Cl", "symbol": "Bi_Si–Cl_i", "method": "Plane-wave PAW DFT, in a supercell of 256 sites with one k-point away from Γ, Gaussian smearing of 0.01 eV and no symmetry, at 0 K and without vibrations, dispersion or spin–orbit coupling. Each charge starts from its own lowest site, structure and spin, which a search of many sites, rebonded shapes and random moves had found in r²SCAN and HSE06, without strain and with an older build. Other low shapes or spins were tried again here, and any that came lower was taken. HSE06 relaxed the atoms to 0.005 eV/Å without strain, and to 0.01 at each strain of the series. DD-r²SCAN and r²SCAN each moved the atoms again, without strain. Each method has its own lattice and elastic constants, and its cutoff's middle is 390 eV in HSE06, 450 eV in DD-r²SCAN and 450 eV in r²SCAN. DD-r²SCAN is a dielectric-dependent global hybrid on r²SCAN, whose 8.5% of exact exchange is the inverse of r²SCAN's optical permittivity. G₀W₀ gives only the slope of the host's gap, on r²SCAN's orbitals and lattice and among 6×6×6 k-points, and warned that its gap or screening isn't converged. Each relaxed cell was searched for lower electronic states. A strained one starts from the unstrained structure and magnetic order, so another form may come lower under strain. Dipoles come from the stress less the perfect supercell's, averaged over the defect's own symmetry.", "known_error": "Against measurements, and as a share of their mean size, HSE06 missed the volumes of 12 dopants in Si, Ge, GaAs and diamond by 20% on average, the pressure shifts of 16 levels in Si, Ge, GaAs and InP by 19%, and the traceless dipoles of 6 defects in Si and diamond by 26%, with every clear sign right. Most of those levels' shifts are largely the band's own. No other host was checked, and so no oxide or nitride.", "definitions": "Strain and stress are positive in tension. The conventional cell's a lies along x and its b in the plane of x and y, and tensors are listed as xx, yy, zz, yz, xz and xy. The elastic dipole is minus the formation energy's slope in the strain, with the atoms' chemical potentials fixed. The relaxation volume is that energy's slope in the pressure, where 1 Å³ is 6.24 meV/GPa. It's the crystal's change of volume at a fixed number of sites. An atom's listed neighbours are only its nearest, and may leave out bonds that are over about a tenth longer. Under biaxial strain the crystal is a film on the named plane with a free face, and under uniaxial stress a bar along the named direction with free sides, both by linear elasticity. Slopes are for the printed orientation under each equivalent plane or direction. The series takes at each sign the one that lowers the energy most, as if the defect could turn.", "notes": ["By the search it can also take the charge +2, at which it wasn't strained.", "At a biaxial strain of +1% in HSE06, the charge 0 may have changed its form, as an atom moved 0.37 Å.", "At a biaxial strain of +2% in HSE06, the charge 0 may have changed its form, as an atom moved 0.76 Å.", "At a uniaxial strain of +1% in HSE06, the charge 0 may have changed its form, as an atom moved 0.48 Å."], "host_crystal": {"space_group": "Fd-3m", "a_b_c_Å": {"HSE06": [5.439, 5.439, 5.439], "DD-r²SCAN": [5.438, 5.438, 5.438], "r²SCAN": [5.444, 5.444, 5.444]}, "volume_per_atom_Å3": {"HSE06": 20.11, "DD-r²SCAN": 20.1, "r²SCAN": 20.17}, "bulk_modulus_GPa": {"HSE06": 98, "DD-r²SCAN": 99, "r²SCAN": 97}, "elastic_constants_in_HSE06_GPa": {"C11": 169, "C12": 63, "C44": 81}, "band_gap_eV": {"HSE06": 1.14, "DD-r²SCAN": 1.13, "r²SCAN": 0.77}, "gap_under_pressure_meV_per_GPa": {"HSE06": -17.8, "DD-r²SCAN": -17.0, "r²SCAN": -17.7, "G₀W₀": -15.4}}, "states": [{"charge": 0, "net_spin_μB": 0, "structure_in_HSE06": {"point_group_within_0.04_Å": "m", "in_words": "One Cl lies between the sites, with 1 Si at 2.08 Å and 1 Bi at 2.72 Å. One Bi lies between the sites, with 3 Si at 2.61 to 2.67 Å, 1 Cl at 2.72 Å and 3 Si at 2.99 to 3.05 Å. A site of Si, which in the perfect crystal has 4 neighbours at a mean 2.35 Å, is empty, with 3 Si at 2.72 to 2.83 Å and 1 Si at 3.09 Å from its middle. The host's other largest moves are Si by 0.74 Å, Si by 0.48 Å, Si by 0.37 Å and Si by 0.37 Å.", "nearest_atoms_Å": ["Cl -1.14 0.52 0.51", "Bi 1.00 -0.68 -0.68", "Si -1.66 1.94 1.94", "Si 1.73 1.71 -1.42", "Si 1.73 -1.42 1.72", "Si -1.40 -1.52 -1.51", "Si 3.01 0.20 -2.70", "Si 3.01 -2.70 0.20", "Si 0.15 -2.75 -2.75"]}, "elastic_dipole_eV": {"HSE06": [21.1, 19.3, 19.3, 4.0, -4.8, -4.8], "DD-r²SCAN": [21.7, 19.8, 19.8, 4.3, -5.0, -5.0], "r²SCAN": [21.3, 19.4, 19.4, 4.1, -4.7, -4.7]}, "relaxation_volume_Å3": {"HSE06": 32.5, "DD-r²SCAN": 33.2, "r²SCAN": 33.2}, "slopes_of_the_formation_energy": {"meV_per_%_of_biaxial_strain": {"(0 0 1), (0 1 0)": {"HSE06": -261, "DD-r²SCAN": -270, "r²SCAN": -266}, "(1 0 0)": {"HSE06": -228, "DD-r²SCAN": -237, "r²SCAN": -233}}, "meV_per_%_of_strain_under_uniaxial_stress": {"[1 1 0], [1 0 1]": {"HSE06": -70, "DD-r²SCAN": -74, "r²SCAN": -75}, "[1 -1 0], [1 0 -1]": {"HSE06": -174, "DD-r²SCAN": -179, "r²SCAN": -174}, "[0 1 1]": {"HSE06": -149, "DD-r²SCAN": -156, "r²SCAN": -152}, "[0 1 -1]": {"HSE06": -65, "DD-r²SCAN": -66, "r²SCAN": -66}}}}], "agreement_of_the_methods": "Each of the defect's volumes and slopes has 3 methods. Of the 7 that aren't close to zero, they agree on every sign, and their range is a median 3% of the largest size.", "series_in_HSE06": {"hydrostatic_pressure": {"volume_change_%": [-1.5, 0.0, 1.5], "pressure_GPa": [1.52, 0.0, -1.42], "band_gap_eV": [1.109, 1.136, 1.162], "charge_0": {"change_in_formation_energy_meV": [301, 0, -296], "mean_distance_from_Cl_to_its_1_nearest_Si_Å": [2.084, 2.085, 2.086], "mean_distance_from_Bi_to_its_3_nearest_Si_Å": [2.62, 2.628, 2.637]}}, "biaxial_strain_on_(0 0 1)_unless_another_is_named": {"strain_%": [-2.0, -1.0, 0.0, 1.0, 2.0], "stress_GPa": [-3.92, -1.9, 0.0, 1.8, 3.49], "volume_change_per_unit_strain": 1.26, "band_gap_eV": [0.89, 1.015, 1.136, 0.965, 0.799], "charge_0": {"plane": ["(1 0 0)", "(1 0 0)", null, "(0 0 1)", "(0 0 1)"], "change_in_formation_energy_meV": [438, 224, 0, -270, -553], "mean_distance_from_Cl_to_its_1_nearest_Si_Å": [2.084, 2.084, 2.085, 2.083, 2.081], "mean_distance_from_Bi_to_its_3_nearest_Si_Å": [2.615, 2.621, 2.628, 2.635, 2.641]}}, "uniaxial_stress_along_[1 1 0]_unless_another_is_named": {"strain_%": [-1.0, 0.0, 1.0], "stress_GPa": [-1.76, 0.0, 1.7], "volume_change_per_unit_strain": 0.59, "band_gap_eV": [1.027, 1.136, 1.048], "charge_0": {"direction": ["[0 1 -1]", null, "[1 -1 0]"], "change_in_formation_energy_meV": [58, 0, -188], "mean_distance_from_Cl_to_its_1_nearest_Si_Å": [2.085, 2.085, 2.081], "mean_distance_from_Bi_to_its_3_nearest_Si_Å": [2.621, 2.628, 2.625]}}}, "run_times": ["r²SCAN relaxation and search for lower states of the perfect supercell, in the DFT code (256 atoms): 158 s on 16 vCPUs (AMD EPYC).", "r²SCAN relaxation, in the DFT code, 2 runs (257 atoms): 218 to 387 s each on 8 vCPUs (AMD EPYC 9755).", "HSE06 relaxation and search for lower states of the perfect supercell, in the DFT code (256 atoms): 30 s on one H200.", "HSE06 relaxation and search for lower states, in the DFT code (257 atoms): 43 s on one H100.", "HSE06 relaxations and searches for lower states under strain of the perfect supercell, in the DFT code, 2 runs (256 atoms): 59 to 105 s each on one H100.", "HSE06 relaxations and searches for lower states under strain of the perfect supercell, in the DFT code, 3 runs (256 atoms): 60 to 110 s each on one H200.", "HSE06 relaxations and searches for lower states under strain, in the DFT code (257 atoms): 299 s on one H100.", "DD-r²SCAN relaxation and search for lower states of the perfect supercell, in the DFT code (256 atoms): 47 s on one H200.", "DD-r²SCAN relaxation and search for lower states, in the DFT code (257 atoms): 54 s on one H100.", "r²SCAN relaxation and search for lower states, in the DFT code (257 atoms): 275 s on 16 vCPUs (Intel Xeon)."]}